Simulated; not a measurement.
{"series": "Paramagnetic Ta as an interstitial, at the charge +2, with S = 1/2", "what_changes": "the host or the site, and with them perhaps the atom that holds the spin", "about": "These values are gathered from the members' own records, and the series may have further members that aren't given here. A pair of members is compared in the methods that have both. The methods disagree on it if two put it in opposite orders, each by more than any stated margin, and it's otherwise too close to tell if one is within that margin. Signs are counted likewise. A percentage is null where the mean size is within the margin. Agreement between methods doesn't show that they're right.", "quantities": [{"quantity": "the isotropic hyperfine coupling of ¹⁸¹Ta, in MHz", "methods_and_checks": ["These are calculated by DFT in VASP, in HSE06, a dielectric-dependent PBE0, r²SCAN and PBEsol, all at HSE06's static structure, with no spin–orbit coupling. Even in the hybrids, a small isotropic part can be off by tens of per cent or more for that reason, as each record's tests on radicals show. Each cell has one k-point. For the same spin density a coupling goes as 1/S. Against measured couplings, HSE06's median error in size was 7% for nuclei other than transition-metal guests' own, which passed our check, and 39% for those, which missed it: d³ and d⁵ ions were too small, and the d⁷ and d⁸ ions of Co, Ni and Cu too large."], "members": [{"member": "Ta_i(+2) in 4H-SiC", "note": "the PAW file's error in its metal's a is large", "HSE06": -175.0, "DD-PBE0": -188.0, "PBEsol": -113.0}, {"member": "Ta_i(+2) in monoclinic HfO₂", "note": "the PAW file's error in its metal's a is large", "HSE06": 203.0, "DD-PBE0": 153.0, "PBEsol": 238.0}, {"member": "Ta_i(+2) in α-Al₂O₃", "note": "the PAW file's error in its metal's a is large; never the lowest charge", "HSE06": -524.0, "DD-PBE0": -661.0, "PBEsol": -368.0}], "agreement": {"margin": 1.0, "all methods": {"on_each_member's_sign": {"agree": 3, "disagree": 0}, "on_each_pair's_order": {"agree": 3, "disagree": 0}}, "DD-PBE0 against HSE06": {"on_each_member's_sign": {"agree": 3, "disagree": 0}, "on_each_pair's_order": {"agree": 3, "disagree": 0}, "mean_difference": -66.7, "mean_absolute_difference_as_percent_of_the_mean_size": 22.2, "mean_absolute_difference_in_changes_between_members_as_percent_of_their_mean_size": 17.1}, "PBEsol against HSE06": {"on_each_member's_sign": {"agree": 3, "disagree": 0}, "on_each_pair's_order": {"agree": 3, "disagree": 0}, "mean_difference": 84.3, "mean_absolute_difference_as_percent_of_the_mean_size": 28.0, "mean_absolute_difference_in_changes_between_members_as_percent_of_their_mean_size": 16.6}}}, {"quantity": "the net spin in the space that is nearer to the guest than to any other atom, in electrons", "methods_and_checks": ["These are calculated by DFT in VASP, in HSE06, a dielectric-dependent PBE0, r²SCAN and PBEsol, all at HSE06's static structure, with no spin–orbit coupling. Even in the hybrids, a small isotropic part can be off by tens of per cent or more for that reason, as each record's tests on radicals show. Each cell has one k-point. For the same spin density a coupling goes as 1/S. Against measured couplings, HSE06's median error in size was 7% for nuclei other than transition-metal guests' own, which passed our check, and 39% for those, which missed it: d³ and d⁵ ions were too small, and the d⁷ and d⁸ ions of Co, Ni and Cu too large."], "members": [{"member": "Ta_i(+2) in 4H-SiC", "note": "the PAW file's error in its metal's a is large", "HSE06": 0.388, "DD-PBE0": 0.366, "r²SCAN": 0.374, "PBEsol": 0.317}, {"member": "Ta_i(+2) in monoclinic HfO₂", "note": "the PAW file's error in its metal's a is large", "HSE06": 0.496, "DD-PBE0": 0.491, "r²SCAN": 0.489, "PBEsol": 0.447}, {"member": "Ta_i(+2) in α-Al₂O₃", "note": "the PAW file's error in its metal's a is large; never the lowest charge", "HSE06": 0.679, "DD-PBE0": 0.685, "r²SCAN": 0.677, "PBEsol": 0.638}], "agreement": {"margin": 0.02, "all methods": {"on_each_member's_sign": {"agree": 3, "disagree": 0}, "on_each_pair's_order": {"agree": 3, "disagree": 0}}, "DD-PBE0 against HSE06": {"on_each_member's_sign": {"agree": 3, "disagree": 0}, "on_each_pair's_order": {"agree": 3, "disagree": 0}, "mean_difference": -0.007, "mean_absolute_difference_as_percent_of_the_mean_size": 2.1, "mean_absolute_difference_in_changes_between_members_as_percent_of_their_mean_size": 9.6}, "r²SCAN against HSE06": {"on_each_member's_sign": {"agree": 3, "disagree": 0}, "on_each_pair's_order": {"agree": 3, "disagree": 0}, "mean_difference": -0.00767, "mean_absolute_difference_as_percent_of_the_mean_size": 1.5, "mean_absolute_difference_in_changes_between_members_as_percent_of_their_mean_size": 4.1}, "PBEsol against HSE06": {"on_each_member's_sign": {"agree": 3, "disagree": 0}, "on_each_pair's_order": {"agree": 3, "disagree": 0}, "mean_difference": -0.0537, "mean_absolute_difference_as_percent_of_the_mean_size": 10.3, "mean_absolute_difference_in_changes_between_members_as_percent_of_their_mean_size": 10.3}}}]}